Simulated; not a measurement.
{"formula": "YSiF7", "space_group": "P2_1", "property": "elastic stiffness", "method": {"name": "r²SCAN, from the stresses under strains of about 1% with the atoms relaxed, at 0 K", "program": "dft", "known_error": "In our tests of r²SCAN on semiconductors and insulators without moments, the bulk modulus was typically 6% from the measured one (167 crystals), and the shear modulus 4%, mostly too high (57)."}, "notes": ["The constants are the independent ones, in Voigt's notation, with x along a and y in the plane of a and b.", "The first three moduli are a polycrystal's, as Hill's means of Reuss's and Voigt's bounds, and they give the sound speeds and the Debye temperature. The hydrostatic bulk modulus is a single crystal's, in the limit of zero pressure. The minimum conductivity is Cahill's estimate of what vibrations alone would carry in the same solid fully disordered, at high temperature, and isn't the crystal's.", "An elastically stable crystal can still have unstable vibrations.", "The remaining notes are on the crystal's structure and ground state.", "The gap of a halide in r²SCAN is typically 25 to 35% too narrow, by our tests."], "structure": {"cell": {"a": 5.729, "b": 5.166, "c": 7.67, "beta": 101.69}, "sites": [["Y", "2a", 0.1661, 0, 0.1877], ["Si", "2a", 0.3053, 0.0175, 0.7191], ["F", "2a", 0.0842, 0.7999, 0.7123], ["F", "2a", 0.105, 0.263, 0.7017], ["F", "2a", 0.0969, 0.6333, 0.0365], ["F", "2a", 0.2646, 0.0054, 0.4958], ["F", "2a", 0.3514, 0.0349, 0.9439], ["F", "2a", 0.485, 0.281, 0.2628], ["F", "2a", 0.48, 0.7413, 0.2801]], "relaxed_in": "r²SCAN", "starting_structure": "a guess, made by putting other elements into another crystal's structure, and relaxing or resizing it with learned potentials"}, "values": {"bulk_modulus_GPa": 73.1, "shear_modulus_GPa": 44.3, "young_modulus_GPa": 111, "poisson_ratio": 0.25, "elastically_stable": true, "elastic_constants_GPa": {"C11": 137, "C12": 70.4, "C13": 56.4, "C22": 89.2, "C23": 24.7, "C33": 178, "C44": 41.2, "C55": 40.7, "C66": 88.2, "C15": 11.6, "C25": 15.5, "C35": -5.4, "C46": 3.8}, "density_g_per_cm3": 3.74, "hydrostatic_bulk_modulus_GPa": 67.6, "bulk_modulus_bounds_GPa": [67.6, 78.5], "shear_modulus_bounds_GPa": [37.7, 50.8], "universal_anisotropy_index": 1.9, "bulk_over_shear_modulus": 1.65, "young_moduli_along_x_y_z_GPa": [73.5, 50.7, 152], "linear_compressibilities_along_x_y_z_per_TPa": [0.81, 10.1, 3.86], "longitudinal_sound_speed_km_per_s": 5.95, "transverse_sound_speed_km_per_s": 3.44, "mean_sound_speed_km_per_s": 3.82, "debye_temperature_K": 492, "minimum_lattice_thermal_conductivity_W_per_m_K": 1.3}, "ground_state": {"method": "r²SCAN", "program": "dft", "energy_above_hull_meV_per_atom": 10, "magnetic_order": "none"}, "notes_on_the_results": {"notes": ["The remaining notes are on the crystal's structure and ground state.", "The crystal lies 10 meV per atom above another structure of this formula, one built by analogy with a form of YPtF₇, in space group P2_1/c."]}, "run_times": {"this_property": ["r²SCAN relaxation in a fixed cell for the elastic constants, 9 runs (18 atoms, 80 k-points): from 13 s (2 steps) to 32 s (5 steps) on 16 vCPUs (AMD EPYC), summing to 3.3 min."]}}